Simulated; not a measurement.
{"material": "F-43m GaP(100) on P4₂/nmc Zn₃P₂(001)", "family": "junctions of semiconductors and insulators", "design": {"substrate": "Zn3P2", "film": "GaP", "fit": 1}, "method": "One abrupt interface between two stoichiometric slabs in vacuum, at 0 K, with the film strained to the substrate. Indices are on the axes of each space group's standard setting. Each crystal was relaxed beforehand in r²SCAN+rVV10 in VASP. The learned potential PET-MAD ranked its faces and endings, and with D3 chose the arrangement, and but for magnetic metals and some other magnets set the film's thinning and inner displacements and each slab's far face, which DFT holds as they are. r²SCAN+rVV10 in our DFT code (PAW, 480 eV, dipole correction) relaxed up to 6 Å on each side of the interface, and the same atoms of each slab alone, for up to three pairs of endings. The values are those of the pair with the highest work of separation less the cost of its two cuts, which is the potential's less what the bare slabs gain in DFT. Band edges are those of the unstrained bulk crystals in HSE06, plus any spin–orbit shift from r²SCAN in VASP, lined up by the atoms' potentials in each slab's middle, and followed to the interface along any field there.", "check_against_measurements": {"summary": "The valence offsets were compared with published measurements on 103 pairs, whatever face was measured, and the conduction offsets on 40, many of them derived from measured gaps. They were 0.91 and 0.93 eV off (root mean square). Half of the valence offsets were within 0.38 eV, but 19 missed by over 1 eV, and the worst by 3.9 eV. Sorted afterwards, those with a face that is said to be made neutral by a partly filled plane, or with a warning of a field, did no better than predicting no change, and those with a gap of over 6 eV were about 1.2 eV off. The work and the dipole are unchecked. About a fifth of the library was added after this comparison: most of its magnets, ordered alloys and semimetals, every crystal of over 24 atoms, and those with Pr, Nd or a noble gas.", "properties": {"valence offset": {"bar": "missed, with a mean error in a change of 0.92 eV, against a bar of 0.35 and 1.76 for predicting no change", "least_change_taken_as_resolved": "0.95 eV"}, "conduction offset": {"bar": "missed, with a mean error in a change of 0.70 eV, against a bar of 0.35 and 1.42 for predicting no change", "least_change_taken_as_resolved": "0.95 eV"}}}, "known_limit": "Our DFT code often warns that a k-mesh, which is shifted off Γ, lacks the crystal's symmetry. For 107 bulk crystals with that warning, the HSE06 gaps were within 0.1 eV of VASP's. Its effect on the slabs is untested.", "warnings": ["Only those faces of Zn₃P₂ that have small cells were tried, so it may have one of lower energy.", "Nothing tests how far the two crystals would react in time, or whether this interface could be grown. Other faces, endings or oxygen contents can give very different values."], "caution": "Some of these results are doubtful; see the notes after them.", "substrate": {"formula": "Zn3P2", "space_group": "P4_2/nmc", "lattice_lengths_A": [7.996, 7.996, 11.306], "face": "(001)", "cells_in_the_ending": 1, "outer_planes_before_relaxing": "Zn₂, P₂ at 1.2 Å, Zn₄ at 2.7 Å (the cut goes through a plane of P₄, and leaves it partly filled, with P₂)", "on_the_relaxed_bare_face": "each element's outermost atom lies at a depth of 0.0 Å for P and 0.5 Å for Zn", "hse06_gap_eV": 1.17, "r2scan_rvv10_gap_without_spin_orbit_coupling_eV": 0.67, "spin_orbit_coupling_included": true, "bare_ionisation_energy_eV": 4.8, "bare_electron_affinity_eV": 3.62}, "film": {"formula": "GaP", "space_group": "F-43m", "lattice_lengths_A": [5.434, 5.434, 5.434], "face": "(100)", "cells_in_the_ending": 2, "outer_planes_before_relaxing": "P, Ga₂ at 1.4 Å, P₂ at 2.7 Å", "on_the_relaxed_bare_face": "each element's outermost atom lies at a depth of 0.0 Å for P and 1.7 Å for Ga", "note": "The lattice lengths are the unstrained crystal's, and the bare levels the strained film's.", "hse06_gap_eV": 2.21, "r2scan_rvv10_gap_without_spin_orbit_coupling_eV": 1.79, "spin_orbit_coupling_included": true, "bare_ionisation_energy_eV": 6.68, "bare_electron_affinity_eV": 4.47}, "fit": "4 cells of GaP(100) on 1 of Zn₃P₂(001), with [01-1] along [100], in 63.9 Å² and 136 atoms; the film is strained by +4.0% and +4.0% in the plane and −3.7% along its normal", "values": {"valence_offset_eV": -0.61, "conduction_offset_eV": 0.43, "work_of_separation_J_per_m2": 1.48, "shortest_distance_across_A": 2.22, "interface_dipole_eV": 1.28, "alignment": "straddling (type I), with the lower conduction edge in Zn₃P₂ and the higher valence edge in Zn₃P₂"}, "standard_errors": {}, "definitions": {"valence_offset_eV": "The film's valence edge less the substrate's.", "conduction_offset_eV": "The film's conduction edge less the substrate's.", "work_of_separation_J_per_m2": "The energy to part the interface into two relaxed slabs, with the film still strained.", "shortest_distance_across_A": "The shortest distance between an atom of the substrate and one of the film.", "interface_dipole_eV": "How far joining raises the film's levels against the substrate's, from where a common vacuum level puts them."}, "search": ["the learned potential PET-MAD, with D3's dispersion, relaxed 64 placings of 4 pairs of endings, and has a work of separation of 1.40 J/m² for this one", "Zn₃P₂ ends, before relaxing and in one cell of its face, in Zn₂, P₂ at 1.2 Å, Zn₄ at 2.7 Å (the cut goes through a plane of P₄, and leaves it partly filled, with P₂)", "GaP(100) is made neutral by a partly filled outer plane, and ends, before relaxing and in 2 cells of its face, in P, Ga₂ at 1.4 Å, P₂ at 2.7 Å"], "other_endings": ["in the same DFT with Zn₃P₂ ending in P₂, Zn₂ at 1.2 Å, Zn₄ at 1.6 Å, P₄ at 2.9 Å (the cut goes through a plane of P₄, and leaves it partly filled, with P₂), which ranks 0.19 J/m² behind: valence offset −0.95 eV, conduction offset +0.09 eV, dipole +0.93 eV and work of separation 1.26 J/m², with a bare ionisation energy of 4.80 eV for Zn₃P₂ and P–P nearest across (its joined cell's furthest atom, of P, moved 2.06 Å; less sure, for next to no gap in the joined cell, states deep in a bare slab's gap, a rearranged joined cell, a rearranged bare slab and the start of a reaction or of mixing)", "in the same DFT with GaP ending in Ga, P₂ at 1.4 Å, Ga₂ at 2.7 Å, which ranks 0.24 J/m² behind: valence offset −0.80 eV, conduction offset +0.24 eV, dipole −0.11 eV and work of separation 0.88 J/m², with a bare ionisation energy of 5.49 eV for GaP and P–Zn nearest across (its joined cell's furthest atom, of Zn, moved 2.28 Å; less sure, for a rearranged joined cell and a rearranged bare slab)"], "bonding": "shortest distance across 2.22 Å (P–P, the film's atom first); contacts within 1.17 times their covalent radii and 0.7 Å of both atoms' shortest: P–P 1.6 per nm² at 2.22 Å, P–Zn 4.7 per nm² at 2.32–2.34 Å, Ga–Zn 3.1 per nm² at 2.35–2.83 Å, Ga–P 4.7 per nm² at 2.36–2.50 Å", "structure": {"cell_A": [[7.996, 0.0, 0.0], [0.0, 7.996, 0.0], [0.0, 0.0, 56.0]], "symbols": "Zn Zn P P Zn Zn Zn Zn P P P P Zn Zn Zn Zn Zn Zn P P P P Zn Zn Zn Zn Zn Zn P P P P Zn Zn Zn Zn Zn Zn P P P P Zn Zn Zn Zn Zn Zn P P P P Zn Zn Zn Zn Zn Zn P P P P Zn Zn Zn Zn Zn Zn P P P P Zn Zn Zn Zn P P Zn Zn P Ga Ga P P Ga Ga P P Ga Ga P P Ga Ga P P Ga Ga P P Ga Ga P P Ga Ga P P Ga Ga P P Ga Ga P P Ga Ga P P Ga Ga P P Ga Ga P P Ga Ga P P Ga Ga P", "substrate_atoms": 80, "positions_from_the_learned_potential_A": [[3.96, 5.95, 6.75], [3.96, 2.06, 6.75], [4.02, 0.01, 7.39], [3.98, 4.0, 7.66], [2.39, 0.01, 9.09], [5.63, 7.99, 9.1], [5.62, 3.99, 9.38], [2.35, 4.0, 9.39], [6.04, 1.93, 10.27], [1.95, 1.93, 10.27], [1.97, 6.07, 10.26], [6.05, 6.06, 10.26], [4.01, 5.79, 11.5], [4.0, 2.2, 11.51], [8.0, 2.27, 11.54], [0.01, 5.72, 11.52], [6.02, 7.98, 11.98], [1.97, 7.98, 11.98], [4.0, 0.0, 13.04], [4.0, 4.0, 13.06], [0.0, 0.0, 13.13], [0.0, 4.0, 13.15], [5.97, 4.0, 14.27], [2.02, 4.0, 14.27], [4.0, 1.74, 14.62], [4.0, 6.26, 14.62], [0.0, 6.26, 14.72], [0.0, 1.74, 14.72], [5.97, 2.03, 15.92], [2.03, 2.03, 15.92], [2.03, 5.97, 15.92], [5.97, 5.97, 15.92], [6.26, 0.0, 17.13], [1.74, 0.0, 17.13], [1.74, 4.0, 17.23], [6.26, 4.0, 17.23], [4.0, 5.97, 17.58], [4.0, 2.02, 17.58], [4.0, 0.0, 18.7], [0.0, 0.0, 18.71], [4.0, 4.0, 18.79], [0.0, 4.0, 18.8], [0.0, 6.02, 19.92], [0.0, 1.97, 19.92], [2.26, 0.0, 20.27], [5.74, 0.0, 20.27], [5.74, 4.0, 20.37], [2.26, 4.0, 20.37], [6.03, 1.97, 21.58], [1.97, 1.97, 21.58], [1.97, 6.03, 21.58], [6.03, 6.03, 21.58], [4.0, 5.74, 22.78], [4.0, 2.26, 22.78], [0.0, 2.26, 22.88], [0.0, 5.74, 22.88], [6.02, 0.0, 23.23], [1.97, 0.0, 23.23], [4.0, 0.0, 24.35], [3.93, 3.95, 24.36], [0.01, 0.07, 24.42], [7.98, 3.97, 24.44], [5.93, 3.97, 25.44], [1.98, 3.78, 25.59], [4.01, 1.63, 26.05], [3.91, 6.18, 25.83], [0.13, 6.24, 25.9], [0.01, 1.57, 26.23], [5.96, 1.98, 27.4], [2.06, 1.93, 27.32], [2.05, 5.84, 27.21], [6.0, 6.07, 26.89], [5.74, 7.8, 28.4], [2.05, 7.84, 28.4], [1.98, 3.91, 28.53], [6.45, 4.23, 28.09], [1.68, 7.71, 30.67], [7.31, 4.55, 30.21], [7.56, 7.0, 30.32], [5.79, 2.57, 29.84], [3.62, 1.62, 49.25], [5.11, 1.63, 47.58], [2.13, 1.63, 47.58], [1.62, 7.63, 46.38], [1.62, 3.63, 46.38], [7.62, 3.6, 45.05], [3.62, 3.66, 45.04], [3.62, 1.63, 43.76], [7.62, 1.63, 43.72], [1.63, 5.63, 42.43], [1.63, 1.63, 42.43], [1.63, 7.63, 41.13], [1.63, 3.63, 41.13], [3.62, 7.63, 39.82], [3.62, 3.63, 39.82], [3.62, 1.63, 38.51], [7.62, 1.63, 38.51], [1.63, 5.63, 37.2], [1.63, 1.63, 37.2], [1.64, 7.63, 35.89], [1.61, 3.62, 35.89], [7.61, 3.63, 34.59], [7.62, 7.7, 34.63], [3.52, 1.63, 33.26], [7.47, 1.65, 33.25], [1.78, 5.72, 32.03], [1.47, 1.66, 31.98], [1.33, 3.77, 30.75], [7.62, 5.61, 49.25], [1.11, 5.63, 47.58], [6.13, 5.63, 47.58], [5.62, 3.63, 46.38], [5.62, 7.63, 46.38], [3.62, 7.59, 45.05], [7.62, 7.66, 45.04], [7.62, 5.63, 43.76], [3.62, 5.63, 43.72], [5.62, 1.63, 42.43], [5.62, 5.63, 42.43], [5.62, 3.63, 41.13], [5.62, 7.63, 41.13], [7.62, 3.63, 39.82], [7.62, 7.63, 39.82], [7.62, 5.63, 38.51], [3.62, 5.63, 38.51], [5.62, 1.63, 37.2], [5.62, 5.63, 37.2], [5.62, 3.63, 35.9], [5.61, 7.64, 35.9], [3.64, 7.61, 34.56], [3.62, 3.58, 34.62], [7.74, 5.71, 33.37], [3.77, 5.54, 33.27], [5.44, 1.5, 31.89], [5.82, 5.59, 31.97], [5.31, 7.47, 30.65]], "relaxed_positions_A": [[3.96, 5.95, 6.75], [3.96, 2.06, 6.75], [4.02, 0.01, 7.39], [3.98, 4.0, 7.66], [2.39, 0.01, 9.09], [5.63, 7.99, 9.1], [5.62, 3.99, 9.38], [2.35, 4.0, 9.39], [6.04, 1.93, 10.27], [1.95, 1.93, 10.27], [1.97, 6.07, 10.26], [6.05, 6.06, 10.26], [4.01, 5.79, 11.5], [4.0, 2.2, 11.51], [8.0, 2.27, 11.54], [0.01, 5.72, 11.52], [6.02, 7.98, 11.98], [1.97, 7.98, 11.98], [4.0, 0.0, 13.04], [4.0, 4.0, 13.06], [0.0, 0.0, 13.13], [0.0, 4.0, 13.15], [5.97, 4.0, 14.27], [2.02, 4.0, 14.27], [4.0, 1.74, 14.62], [4.0, 6.26, 14.62], [0.0, 6.26, 14.72], [0.0, 1.74, 14.72], [5.97, 2.03, 15.92], [2.03, 2.03, 15.92], [2.03, 5.97, 15.92], [5.97, 5.97, 15.92], [6.26, 0.0, 17.13], [1.74, 0.0, 17.13], [1.74, 4.0, 17.23], [6.26, 4.0, 17.23], [4.0, 5.97, 17.58], [4.0, 2.02, 17.58], [4.0, 0.0, 18.7], [0.0, 0.0, 18.71], [4.0, 4.0, 18.79], [0.0, 4.0, 18.8], [0.0, 6.02, 19.92], [0.0, 1.97, 19.92], [2.26, 0.0, 20.27], [5.74, 0.0, 20.27], [5.74, 4.0, 20.37], [2.26, 4.0, 20.37], [6.03, 1.97, 21.58], [1.97, 1.97, 21.58], [1.97, 6.03, 21.58], [6.03, 6.03, 21.58], [4.0, 5.74, 22.78], [4.0, 2.26, 22.78], [0.0, 2.26, 22.88], [0.0, 5.74, 22.88], [6.02, 0.0, 23.23], [1.97, 0.0, 23.23], [4.0, 0.0, 24.35], [3.93, 3.95, 24.37], [0.01, 0.07, 24.43], [8.0, 3.97, 24.44], [5.94, 3.99, 25.42], [1.98, 3.81, 25.61], [4.0, 1.66, 26.02], [3.92, 6.17, 25.84], [0.14, 6.25, 25.93], [0.02, 1.6, 26.23], [5.95, 1.97, 27.38], [2.07, 1.93, 27.34], [2.07, 5.87, 27.24], [6.01, 6.08, 26.92], [5.73, 7.81, 28.41], [2.08, 7.85, 28.44], [1.96, 3.93, 28.54], [6.45, 4.22, 28.11], [1.67, 7.71, 30.7], [7.27, 4.57, 30.26], [7.55, 7.03, 30.28], [5.79, 2.52, 29.82], [3.61, 1.63, 49.33], [5.1, 1.64, 47.66], [2.12, 1.64, 47.66], [1.61, 7.64, 46.45], [1.61, 3.64, 46.45], [7.61, 3.61, 45.12], [3.61, 3.67, 45.12], [3.61, 1.64, 43.83], [7.61, 1.64, 43.8], [1.61, 5.64, 42.51], [1.61, 1.64, 42.51], [1.61, 7.64, 41.2], [1.61, 3.64, 41.2], [3.61, 7.64, 39.9], [3.61, 3.64, 39.9], [3.61, 1.64, 38.59], [7.61, 1.64, 38.59], [1.61, 5.64, 37.28], [1.61, 1.64, 37.28], [1.63, 7.64, 35.96], [1.6, 3.63, 35.96], [7.6, 3.64, 34.63], [7.61, 7.71, 34.69], [3.51, 1.65, 33.29], [7.47, 1.65, 33.29], [1.76, 5.72, 32.06], [1.46, 1.68, 31.99], [1.28, 3.78, 30.76], [7.61, 5.62, 49.33], [1.1, 5.64, 47.66], [6.12, 5.64, 47.66], [5.61, 3.64, 46.45], [5.61, 7.64, 46.45], [3.61, 7.61, 45.12], [7.61, 7.67, 45.12], [7.61, 5.64, 43.83], [3.61, 5.64, 43.8], [5.61, 1.64, 42.51], [5.61, 5.64, 42.51], [5.61, 3.64, 41.2], [5.61, 7.64, 41.2], [7.61, 3.64, 39.9], [7.61, 7.64, 39.9], [7.61, 5.64, 38.59], [3.61, 5.64, 38.59], [5.61, 1.64, 37.28], [5.61, 5.64, 37.28], [5.61, 3.64, 35.97], [5.6, 7.65, 35.96], [3.63, 7.63, 34.6], [3.62, 3.59, 34.66], [7.73, 5.71, 33.42], [3.75, 5.55, 33.32], [5.44, 1.5, 31.91], [5.81, 5.61, 32.01], [5.29, 7.47, 30.66]], "largest_force_eV_per_A": 0.016}, "notes_on_the_results": {"warnings": ["Zn₃P₂'s bare levels, and so the dipole, are those of its partly filled plane, and may be far from a real surface's. So may the line-up, where the crystals hardly bond.", "Alone, the slab of GaP has states deep in its gap, as a face that isn't fully reconstructed does. Its bare levels, the dipole and the work may therefore be far from a real surface's, and so may the line-up where the crystals hardly bond.", "The joined cell has rearranged, moving an atom of Zn in Zn₃P₂ by 2.7 Å, and another search could end elsewhere.", "The crystals have begun to react or mix, and the values include that. These atoms have lost at least half of their shortest bonds to their own crystal, and are bonded to the other: 1 P of Zn₃P₂ (from Zn to Ga).", "Alone, the slab of Zn₃P₂ has rearranged, moving an atom of Zn by 1.8 Å. Its bare levels are that slab's, and the work is measured against it."]}, "run_times": ["structure search with the learned potential PET-MAD and D3 (136 atoms): 290 s on 16 vCPUs (Intel Xeon).", "r²SCAN+rVV10 potentials and edges of a bulk crystal in our DFT code, 2 runs (2 to 40 atoms): 3 to 21 s each on 16 vCPUs (AMD EPYC).", "HSE06 band edges of a bulk crystal in our DFT code (40 atoms): 12 s on 60 vCPUs (AMD EPYC).", "HSE06 band edges of a bulk crystal in our DFT code (2 atoms): 8 s on 16 vCPUs (Intel Xeon).", "r²SCAN+rVV10 relaxation of a slab in our DFT code, 7 runs (56 to 136 atoms): 63 to 333 s each on 16 vCPUs (Intel Xeon).", "r²SCAN+rVV10 single point of a slab in our DFT code, 7 runs (56 to 136 atoms): 71 to 277 s each on 16 vCPUs (Intel Xeon)."]}